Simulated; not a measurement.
{"material": "amorphous Al₄₈Si₄₇Sr₅ oxynitride with 23% N", "family": "silicate, aluminate and oxynitride glasses", "design": {"Al": 48, "Mg": 0, "Sr": 5, "La": 0, "Y": 0, "Sc": 0, "Ta": 0, "Ti": 0, "nitrogen": 23}, "nominal_atomic_percent": {"Al": 18.95, "Si": 18.55, "Sr": 1.97, "O": 46.61, "N": 13.92}, "method": "One small cell of this glass, which a learned potential quenched from the melt. r²SCAN in the DFT code relaxed the atoms without spin, in a cell whose volume the potential had set, and HSE06 was run on the result. A gap lies between a cell's highest filled and lowest empty levels at Γ, so tail and defect states count. The formation energy is from the elements' crystals and O₂ and N₂ molecules, with no correction. The quench is many orders of magnitude faster than any real melt's, and the glass has no hydrogen or pores, so a deposited film may be denser or lighter. This composition may crystallise, unmix or lose nitrogen when it is really melted.", "check_against_measurements": "None of these values has been checked against measurements.", "atoms_in_the_cell": {"Al": 15, "N": 11, "O": 37, "Si": 15, "Sr": 1}, "shows_crystalline_order": false, "formation_energy_ev_per_atom": -2.554, "r2scan_gap_ev": 3.768, "hse06_gap_ev": 4.72, "relaxation": {"converged": true, "steps": 8, "energy_change_ev": -0.081, "largest_force_left_ev_per_angstrom": 0.046}, "structure_from_the_learned_potential": {"cubic_cell_side_angstrom": 9.954, "positions_angstrom": {"Al": [[6.186, 5.404, 9.519], [6.229, 3.337, 2.096], [1.427, 8.937, 0.147], [9.128, 0.787, 0.671], [6.743, 0.467, 2.709], [8.955, 2.365, 5.868], [9.152, 2.623, 2.682], [4.283, 6.241, 7.283], [8.626, 7.831, 1.643], [0.141, 0.066, 4.854], [4.363, 2.131, 3.808], [4.171, 0.432, 1.123], [3.123, 8.677, 6.194], [0.532, 7.065, 3.785], [3.494, 3.908, 8.952]], "N": [[1.655, 7.081, 9.61], [9.326, 0.608, 6.598], [2.135, 4.716, 7.87], [5.177, 9.412, 9.781], [8.821, 6.87, 0.073], [0.026, 1.895, 4.276], [6.494, 0.171, 7.177], [1.996, 1.95, 7.053], [4.638, 1.646, 5.575], [7.898, 3.883, 2.835], [5.277, 1.502, 2.272]], "O": [[1.042, 3.735, 2.703], [0.481, 4.706, 0.414], [0.007, 6.429, 7.556], [9.807, 9.199, 1.082], [7.024, 8.902, 1.756], [2.54, 0.038, 0.917], [7.806, 6.793, 2.842], [5.082, 3.79, 3.561], [6.104, 3.991, 0.538], [5.895, 6.808, 0.541], [0.2, 2.206, 1.02], [8.22, 8.276, 7.696], [7.256, 2.427, 5.811], [4.547, 5.306, 5.862], [2.27, 7.446, 3.793], [2.746, 3.365, 0.519], [8.162, 1.263, 2.086], [6.768, 0.246, 4.457], [2.669, 7.168, 7.056], [3.818, 9.911, 7.396], [1.613, 9.582, 5.892], [8.316, 0.717, 9.131], [4.282, 8.503, 4.9], [7.295, 5.795, 8.166], [4.472, 8.53, 2.203], [1.063, 9.708, 8.565], [9.574, 8.558, 4.158], [0.363, 6.875, 2.061], [4.586, 5.29, 8.71], [6.846, 5.455, 4.726], [4.692, 6.328, 3.448], [4.276, 2.512, 8.228], [9.776, 3.495, 6.851], [9.511, 5.711, 4.397], [1.858, 3.862, 5.223], [2.678, 1.916, 3.568], [5.184, 7.769, 7.436]], "Si": [[8.122, 9.927, 7.74], [8.554, 6.786, 8.386], [5.259, 9.269, 8.092], [8.111, 5.379, 3.602], [5.661, 8.264, 0.996], [5.26, 5.176, 4.45], [1.421, 3.607, 6.805], [1.02, 0.55, 7.218], [3.716, 1.653, 7.011], [0.402, 6.318, 0.534], [1.474, 2.84, 4.034], [1.567, 6.341, 8.056], [1.258, 3.472, 1.066], [6.262, 1.171, 5.76], [3.836, 7.703, 3.546]], "Sr": [[7.132, 7.867, 5.292]]}}, "structure_relaxed_by_dft": {"cubic_cell_side_angstrom": 9.954, "positions_angstrom": {"Al": [[6.19, 5.383, 9.509], [6.236, 3.342, 2.078], [1.432, 8.935, 0.156], [9.123, 0.783, 0.683], [6.736, 0.447, 2.708], [8.953, 2.383, 5.883], [9.151, 2.629, 2.683], [4.287, 6.236, 7.28], [8.598, 7.812, 1.619], [0.134, 0.073, 4.874], [4.365, 2.14, 3.81], [4.164, 0.448, 1.113], [3.126, 8.685, 6.201], [0.544, 7.051, 3.779], [3.502, 3.92, 8.964]], "N": [[1.653, 7.083, 9.622], [9.329, 0.632, 6.618], [2.142, 4.72, 7.877], [5.167, 9.393, 9.776], [8.823, 6.849, 0.064], [0.026, 1.906, 4.289], [6.499, 0.169, 7.173], [2.003, 1.968, 7.03], [4.652, 1.66, 5.572], [7.898, 3.903, 2.796], [5.279, 1.504, 2.275]], "O": [[1.045, 3.724, 2.704], [0.492, 4.704, 0.416], [0.002, 6.423, 7.561], [9.803, 9.193, 1.09], [7.009, 8.904, 1.735], [2.532, 0.066, 0.921], [7.791, 6.807, 2.855], [5.086, 3.798, 3.565], [6.053, 3.958, 0.512], [5.915, 6.78, 0.563], [0.186, 2.21, 1.034], [8.222, 8.282, 7.702], [7.26, 2.415, 5.743], [4.545, 5.308, 5.858], [2.277, 7.408, 3.766], [2.739, 3.327, 0.505], [8.155, 1.258, 2.103], [6.771, 0.207, 4.453], [2.671, 7.172, 7.062], [3.817, 9.931, 7.41], [1.613, 9.591, 5.91], [8.297, 0.691, 9.15], [4.254, 8.526, 4.88], [7.275, 5.824, 8.142], [4.461, 8.522, 2.194], [1.064, 9.719, 8.576], [9.593, 8.537, 4.214], [0.34, 6.875, 2.058], [4.582, 5.305, 8.716], [6.861, 5.438, 4.728], [4.733, 6.345, 3.463], [4.288, 2.532, 8.219], [9.773, 3.525, 6.851], [9.514, 5.697, 4.377], [1.863, 3.882, 5.219], [2.683, 1.914, 3.577], [5.169, 7.784, 7.421]], "Si": [[8.132, 9.926, 7.748], [8.549, 6.784, 8.382], [5.256, 9.273, 8.089], [8.112, 5.383, 3.588], [5.651, 8.242, 0.993], [5.275, 5.173, 4.458], [1.416, 3.627, 6.802], [1.031, 0.57, 7.233], [3.722, 1.675, 7.003], [0.401, 6.31, 0.544], [1.484, 2.842, 4.039], [1.564, 6.347, 8.067], [1.259, 3.46, 1.067], [6.269, 1.153, 5.751], [3.842, 7.691, 3.543]], "Sr": [[7.175, 7.842, 5.319]]}}, "run_times": ["a learned potential's quench at 7 K/ps in LAMMPS, 4 melts to a run, 4 runs (398 to 403 atoms): 3,564 to 4,598 s each on 4 vCPUs (AMD EPYC, Intel Xeon).", "a learned potential's quench of 6 small cells in LAMMPS (81 atoms): 283 s on 4 vCPUs (AMD EPYC).", "r²SCAN relaxation, 6 runs (78 to 81 atoms): 17 to 56 s each on 16 vCPUs (AMD EPYC, Intel Xeon).", "r²SCAN single point, 6 runs (78 to 81 atoms): 6 to 8 s each on 16 vCPUs (AMD EPYC).", "HSE06 single point, 6 runs (78 to 81 atoms): 11 to 19 s each on 16 vCPUs (AMD EPYC)."]}